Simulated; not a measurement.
{"material": "Cmcm ZrSi₂(021) on Fm-3m Mg₂Sn(111)", "family": "metals on semiconductors and insulators", "design": {"substrate": "Mg2Sn", "film": "ZrSi2", "fit": 1}, "method": "One abrupt interface between two stoichiometric slabs in vacuum, at 0 K, with the film strained to the substrate. Indices are on the axes of each space group's standard setting. Each crystal was relaxed beforehand in r²SCAN+rVV10 in VASP. The learned potential PET-MAD ranked its faces and endings, and with D3 chose the arrangement, and but for magnetic metals and some other magnets set the film's thinning and inner displacements and each slab's far face, which DFT holds as they are. r²SCAN+rVV10 in our DFT code (PAW, 480 eV, dipole correction) relaxed up to 6 Å on each side of the interface, and the same atoms of each slab alone, for up to three pairs of endings. The values are those of the pair with the highest work of separation less the cost of its two cuts, which is the potential's less what the bare slabs gain in DFT. Band edges are those of the unstrained bulk crystals in HSE06, plus any spin–orbit shift from r²SCAN in VASP, lined up by the atoms' potentials in each slab's middle, and followed to the interface along any field there.", "check_against_measurements": {"summary": "The barriers were compared with published measurements on 249 pairs, whatever face was measured and with a pair's two barriers related by its measured gap, and were 0.45 eV off for electrons and 0.53 for holes (root mean square), with the largest misses on wide gaps. Their differences between two substrates under one metal beat predicting none, though for electrons only narrowly without the gaps of over 5 eV, but those between two metals on one substrate didn't: they were 0.44 eV off against 0.38, though 70% of those measured at 0.2 eV or more had the right sign. The works were compared with those of 62 pairs, mostly from liquid drops on ceramics or glass and then raised by 28% (the median by which the solid metals' calculated surface energies exceed their liquids' measured surface tensions), and were 0.76 J/m² too high on average, most of all on nitrides, SiC and diamond, and their differences were worse than predicting none (1.04 against 0.54 J/m²). The dipole is unchecked. Where two metals' barriers were calculated to differ by 0.65 eV or more, the measured difference was typically a third of that, so a ranking of metals is the calculation's, and may not hold in real contacts. The 25 electron barriers that were calculated at 0.6 eV or less, with 1.5 eV or more for holes, were 0.5 eV too low on average. About a fifth of the library was added after this comparison: most of its magnets, ordered alloys and semimetals, every crystal of over 24 atoms, and those with Pr, Nd or a noble gas. Eleven electron barriers with those metals, seven of them Cr's, were then 0.77 eV off, or 0.43 without Cr on BN, which was 2.2 eV too low. Three more were stopped unfinished.", "properties": {"electron barrier": {"bar": "missed, with an error in a change of substrate of 0.63 eV, against a bar of 0.40 and 1.31 for predicting no change", "least_change_taken_as_resolved": "0.65 eV"}, "hole barrier": {"bar": "missed, with an error in a change of substrate of 0.80 eV, against a bar of 0.40 and 1.71 for predicting no change", "least_change_taken_as_resolved": "0.8 eV"}}, "failed": {"a barrier's change between two metals on one substrate": "an error of 0.44 eV, against a bar of 0.40 and 0.38 for predicting no change", "work of separation": "an error in a change of 1.04 J/m², against a bar of 0.45 and 0.54 for predicting no change"}}, "known_limit": "Against measurements of liquid metals on crystals with a gap, this method's works of separation did worse than predicting no change. They are those of ideal, clean faces, and can be many times the measured ones, above all on diamond, SiC and nitrides. Our DFT code often warns that a k-mesh, which is shifted off Γ, lacks the crystal's symmetry. For 107 bulk crystals with that warning, the HSE06 gaps were within 0.1 eV of VASP's. Its effect on the slabs is untested.", "warnings": ["Nothing tests how far the two crystals would react in time, or whether this interface could be grown. Other faces, endings or oxygen contents can give very different values."], "caution": "Some of these results are doubtful; see the notes after them.", "substrate": {"formula": "Mg2Sn", "space_group": "Fm-3m", "lattice_lengths_A": [6.737, 6.737, 6.737], "face": "(111)", "cells_in_the_ending": 1, "outer_planes_before_relaxing": "Mg, Sn at 1.0 Å, Mg at 1.9 Å", "on_the_relaxed_bare_face": "each element's outermost atom lies at a depth of 0.0 Å for Mg and 0.6 Å for Sn", "hse06_gap_eV": 0.04, "r2scan_rvv10_gap_without_spin_orbit_coupling_eV": 0.2, "spin_orbit_coupling_included": true, "bare_ionisation_energy_eV": 3.21, "bare_electron_affinity_eV": 3.17}, "film": {"formula": "ZrSi2", "space_group": "Cmcm", "lattice_lengths_A": [3.682, 14.811, 3.664], "face": "(021)", "cells_in_the_ending": 1, "outer_planes_before_relaxing": "Si, Si at 0.3 Å, Zr₂ at 1.2 Å, Si at 2.0 Å", "on_the_relaxed_bare_face": "each element's outermost atom lies at a depth of 0.0 Å for Si and 1.1 Å for Zr", "note": "The lattice lengths are the unstrained crystal's, and the bare levels the strained film's.", "bare_work_function_eV": 4.91}, "fit": "5 cells of ZrSi₂(021) on 8 of Mg₂Sn(111), with [51-2] along [2-31], in 157.2 Å² and 264 atoms; the film is strained by +3.5% and −0.1% in the plane and −0.9% along its normal", "values": {"electron_barrier_eV": -0.02, "hole_barrier_eV": 0.06, "work_of_separation_J_per_m2": 1.09, "shortest_distance_across_A": 2.57, "interface_dipole_eV": 1.76}, "standard_errors": {}, "definitions": {"electron_barrier_eV": "The substrate's conduction edge less the Fermi level.", "hole_barrier_eV": "The Fermi level less the substrate's valence edge.", "work_of_separation_J_per_m2": "The energy to part the interface into two relaxed slabs, with the film still strained.", "shortest_distance_across_A": "The shortest distance between an atom of the substrate and one of the film.", "interface_dipole_eV": "How far joining raises the film's levels against the substrate's, from where a common vacuum level puts them."}, "search": ["the learned potential PET-MAD, with D3's dispersion, relaxed 32 placings, and has a work of separation of 1.22 J/m² for this one", "Mg₂Sn ends, before relaxing and in one cell of its face, in Mg, Sn at 1.0 Å, Mg at 1.9 Å", "ZrSi₂ ends, before relaxing and in one cell of its face, in Si, Si at 0.3 Å, Zr₂ at 1.2 Å, Si at 2.0 Å"], "other_endings": [], "bonding": "shortest distance across 2.57 Å (Si–Mg, the film's atom first); contacts within 1.17 times their covalent radii and 0.7 Å of both atoms' shortest: Si–Mg 5.7 per nm² at 2.57–2.93 Å, Si–Sn 1.9 per nm² at 2.66–2.91 Å, Zr–Mg 5.7 per nm² at 2.95–3.29 Å, Zr–Sn 1.3 per nm² at 3.57–3.64 Å", "structure": {"cell_A": [[-2.382, 12.377, 0.0], [-11.91, -4.126, 0.0], [0.0, 0.0, 48.0]], "symbols": "Mg Sn Mg Mg Sn Mg Mg Sn Mg Mg Sn Mg Mg Sn Mg Mg Sn Mg Mg Sn Mg Mg Sn Mg Mg Sn Mg Mg Sn Mg Mg Sn Mg Mg Sn Mg Mg Sn Mg Mg Sn Mg Mg Sn Mg Mg Sn Mg Mg Sn Mg Mg Sn Mg Mg Sn Mg Mg Sn Mg Mg Sn Mg Mg Sn Mg Mg Sn Mg Mg Sn Mg Mg Sn Mg Mg Sn Mg Mg Sn Mg Mg Sn Mg Mg Sn Mg Mg Sn Mg Mg Sn Mg Mg Sn Mg Mg Sn Mg Mg Sn Mg Mg Sn Mg Mg Sn Mg Mg Sn Mg Mg Sn Mg Mg Sn Mg Mg Sn Mg Mg Sn Mg Mg Sn Mg Mg Sn Mg Mg Sn Mg Mg Sn Mg Mg Sn Mg Mg Sn Mg Mg Sn Mg Si Si Zr Zr Si Si Si Si Zr Zr Si Si Si Si Zr Zr Si Si Si Si Zr Zr Si Si Si Si Zr Zr Si Si Si Si Zr Zr Si Si Si Si Zr Zr Si Si Si Si Zr Zr Si Si Si Si Zr Zr Si Si Si Si Zr Zr Si Si Si Si Zr Zr Si Si Si Si Zr Zr Si Si Si Si Zr Zr Si Si Si Si Zr Zr Si Si Si Si Zr Zr Si Si Si Si Zr Zr Si Si Si Si Zr Zr Si Si Si Si Zr Zr Si Si Si Si Zr Zr Si Si Si Si Zr Zr Si Si", "substrate_atoms": 144, "positions_from_the_learned_potential_A": [[-9.53, -0.0, 6.61], [-7.15, 1.37, 7.26], [-9.53, 2.75, 8.35], [-7.14, 1.37, 10.24], [-9.53, 2.75, 11.24], [-9.53, 0.0, 12.21], [-9.53, 2.75, 14.16], [-9.53, 0.0, 15.13], [-7.15, 1.38, 16.1], [-9.53, 0.0, 18.05], [-7.15, 1.38, 19.02], [-9.53, 2.75, 19.99], [-7.15, 1.38, 21.94], [-9.53, 2.75, 22.91], [-9.52, 0.01, 23.9], [-9.51, 2.77, 25.82], [-9.49, 0.02, 26.87], [-7.22, 1.56, 27.72], [-11.91, 4.13, 6.61], [-9.53, 5.5, 7.26], [-11.91, 6.87, 8.35], [-9.53, 5.5, 10.24], [-11.91, 6.88, 11.24], [-11.91, 4.13, 12.21], [-11.91, 6.88, 14.16], [-11.91, 4.13, 15.13], [-9.53, 5.5, 16.1], [-11.91, 4.13, 18.05], [-9.53, 5.5, 19.02], [-11.91, 6.88, 19.99], [-9.53, 5.5, 21.94], [-11.91, 6.88, 22.91], [-11.9, 4.13, 23.9], [-11.89, 6.89, 25.88], [-11.79, 4.21, 26.89], [-9.2, 5.51, 28.08], [-4.76, -0.0, 6.61], [-2.38, 1.37, 7.26], [-4.76, 2.75, 8.35], [-2.38, 1.37, 10.24], [-4.76, 2.75, 11.24], [-4.76, 0.0, 12.21], [-4.76, 2.75, 14.16], [-4.76, 0.0, 15.13], [-2.38, 1.38, 16.1], [-4.76, 0.0, 18.05], [-2.38, 1.38, 19.02], [-4.76, 2.75, 19.99], [-2.38, 1.38, 21.94], [-4.76, 2.75, 22.91], [-4.77, -0.01, 23.9], [-4.75, 2.69, 25.83], [-4.78, -0.19, 26.9], [-2.39, 1.34, 27.64], [-7.14, 4.13, 6.61], [-4.76, 5.5, 7.26], [-7.14, 6.87, 8.35], [-4.76, 5.5, 10.24], [-7.15, 6.88, 11.24], [-7.15, 4.13, 12.21], [-7.15, 6.88, 14.16], [-7.15, 4.13, 15.13], [-4.76, 5.5, 16.1], [-7.15, 4.13, 18.05], [-4.76, 5.5, 19.02], [-7.15, 6.88, 19.99], [-4.76, 5.5, 21.94], [-7.15, 6.88, 22.91], [-7.14, 4.13, 23.82], [-7.14, 6.89, 25.77], [-7.12, 4.14, 26.66], [-4.97, 5.57, 27.72], [-9.53, 8.25, 6.61], [-7.15, 9.63, 7.26], [-7.14, -1.38, 8.35], [-7.14, 9.63, 10.24], [-7.15, -1.38, 11.24], [-9.53, 8.25, 12.21], [-7.15, -1.38, 14.16], [-9.53, 8.25, 15.13], [-7.15, 9.63, 16.1], [-9.53, 8.25, 18.05], [-7.15, 9.63, 19.02], [-7.15, -1.38, 19.99], [-7.15, 9.63, 21.94], [-7.15, -1.38, 22.91], [-9.52, 8.24, 23.88], [-7.14, -1.45, 25.91], [-9.5, 8.17, 26.79], [-7.1, 9.16, 28.1], [-14.29, 8.25, 6.61], [-9.53, -2.75, 7.26], [-11.91, -1.38, 8.35], [-9.53, -2.75, 10.24], [-11.91, -1.38, 11.24], [0.0, 0.0, 12.21], [-11.91, -1.38, 14.16], [0.0, 0.0, 15.13], [-9.53, -2.75, 16.1], [0.0, 0.0, 18.05], [-9.53, -2.75, 19.02], [-11.91, -1.38, 19.99], [-9.53, -2.75, 21.94], [-11.91, -1.38, 22.91], [-0.01, 0.0, 23.83], [-11.86, -1.36, 25.81], [-0.04, 0.03, 26.72], [-9.54, -2.83, 27.74], [-2.38, 4.13, 6.61], [-11.91, 1.37, 7.26], [-2.38, 6.87, 8.35], [-11.91, 1.37, 10.24], [-2.38, 6.88, 11.24], [-2.38, 4.13, 12.21], [-2.38, 6.88, 14.16], [-2.38, 4.13, 15.13], [-11.91, 1.38, 16.1], [-2.38, 4.13, 18.05], [-11.91, 1.38, 19.02], [-2.38, 6.88, 19.99], [-11.91, 1.38, 21.94], [-2.38, 6.88, 22.91], [-2.4, 4.13, 23.83], [-2.32, 6.91, 25.87], [-2.35, 4.14, 26.72], [-11.83, 1.44, 27.69], [-4.76, 8.25, 6.61], [-2.38, 9.63, 7.26], [-4.76, 11.0, 8.35], [-2.38, 9.63, 10.24], [-4.76, 11.0, 11.24], [-4.76, 8.25, 12.21], [-4.76, 11.0, 14.16], [-4.76, 8.25, 15.13], [-2.38, 9.63, 16.1], [-4.76, 8.25, 18.05], [-2.38, 9.63, 19.02], [-4.76, 11.0, 19.99], [-2.38, 9.63, 21.94], [-4.76, 11.0, 22.91], [-4.76, 8.24, 23.89], [-4.77, 10.96, 25.83], [-4.73, 8.22, 26.82], [-2.44, 9.71, 27.72], [-9.55, 3.66, 41.39], [-6.22, 1.74, 40.9], [-10.11, 6.18, 40.33], [-7.06, 4.42, 40.15], [-4.66, 3.03, 39.49], [-9.72, 3.76, 39.08], [-7.8, 2.65, 38.18], [-11.05, 6.73, 37.74], [-8.7, 5.37, 37.09], [-5.58, 3.56, 36.83], [-11.31, 4.67, 36.17], [-8.35, 2.97, 35.82], [-6.43, 1.86, 34.89], [-9.67, 5.93, 34.53], [-7.31, 4.57, 33.85], [-12.28, 5.23, 33.61], [-9.93, 3.88, 32.94], [-6.97, 2.2, 32.52], [-11.26, 6.84, 31.61], [-8.26, 5.11, 31.18], [-5.85, 3.73, 30.5], [-10.93, 4.42, 30.35], [-8.6, 3.08, 29.75], [-5.06, 1.25, 29.25], [-7.64, 6.96, 41.39], [-4.32, 5.04, 40.9], [-8.2, 9.48, 40.33], [-5.15, 7.72, 40.15], [-2.76, 6.33, 39.49], [-7.81, 7.06, 39.08], [-5.89, 5.95, 38.18], [-9.15, 10.03, 37.74], [-6.79, 8.67, 37.09], [-3.67, 6.86, 36.83], [-9.4, 7.97, 36.17], [-6.44, 6.27, 35.82], [-4.52, 5.16, 34.89], [-7.76, 9.23, 34.53], [-5.41, 7.86, 33.85], [-10.37, 8.54, 33.6], [-8.02, 7.18, 32.92], [-5.1, 5.48, 32.51], [-6.95, -2.22, 31.63], [-6.34, 8.42, 31.19], [-3.96, 7.0, 30.52], [-9.02, 7.76, 30.33], [-6.7, 6.43, 29.75], [-3.26, 4.38, 29.31], [-11.45, 0.36, 41.39], [-8.13, -1.56, 40.9], [-12.01, 2.88, 40.33], [-8.96, 1.12, 40.15], [-6.57, -0.27, 39.49], [-11.62, 0.46, 39.08], [-9.7, -0.65, 38.18], [-12.96, 3.43, 37.74], [-10.6, 2.07, 37.09], [-7.48, 0.26, 36.83], [-1.31, 5.5, 36.17], [-10.25, -0.33, 35.82], [-8.34, -1.44, 34.89], [-11.57, 2.63, 34.53], [-9.19, 1.27, 33.87], [-2.28, 6.06, 33.62], [-11.81, 0.57, 32.99], [-8.84, -1.1, 32.57], [-13.17, 3.53, 31.63], [-10.15, 1.8, 31.23], [-7.75, 0.44, 30.6], [-12.82, 1.1, 30.52], [-10.47, -0.23, 29.71], [-7.21, -2.06, 29.28], [-5.74, 10.26, 41.39], [-2.41, 8.34, 40.9], [-3.91, 0.41, 40.33], [-3.25, 11.02, 40.15], [-12.76, 5.51, 39.49], [-5.91, 10.36, 39.08], [-3.99, 9.25, 38.18], [-4.86, 0.95, 37.74], [-2.5, -0.41, 37.09], [-13.68, 6.04, 36.83], [-5.12, -1.1, 36.17], [-4.54, 9.57, 35.82], [-2.62, 8.46, 34.89], [-3.47, 0.15, 34.53], [-3.49, 11.13, 33.87], [-6.08, -0.53, 33.61], [-6.11, 10.48, 32.94], [-3.18, 8.73, 32.54], [-5.08, 1.09, 31.64], [-2.04, -0.67, 31.25], [-2.05, 10.29, 30.68], [-4.69, -1.28, 30.39], [-4.71, 9.72, 29.72], [-13.35, 3.54, 29.25], [-1.45, 1.19, 41.39], [-12.42, 7.52, 40.9], [-2.01, 3.71, 40.33], [-10.87, -2.18, 40.15], [-10.85, 8.81, 39.49], [-1.62, 1.28, 39.08], [-11.61, -3.96, 38.18], [-2.95, 4.25, 37.74], [-0.6, 2.89, 37.09], [-9.39, -3.04, 36.83], [-3.21, 2.2, 36.17], [-0.25, 0.49, 35.82], [-12.62, 7.63, 34.89], [-1.57, 3.45, 34.53], [-11.09, -2.05, 33.88], [-4.19, 2.76, 33.62], [-1.8, 1.38, 33.02], [-13.16, 7.92, 32.58], [-3.19, 4.39, 31.68], [-12.04, -1.51, 31.24], [-9.64, -2.88, 30.71], [-2.76, 1.97, 30.58], [-0.44, 0.6, 29.7], [-11.59, 7.01, 29.27]], "relaxed_positions_A": [[-9.53, -0.0, 6.61], [-7.15, 1.37, 7.26], [-9.53, 2.75, 8.35], [-7.14, 1.37, 10.24], [-9.53, 2.75, 11.24], [-9.53, 0.0, 12.21], [-9.53, 2.75, 14.16], [-9.53, 0.0, 15.13], [-7.15, 1.38, 16.1], [-9.53, 0.0, 18.05], [-7.15, 1.38, 19.02], [-9.53, 2.75, 19.99], [-7.15, 1.38, 21.94], [-9.53, 2.75, 22.91], [-9.52, 0.01, 23.89], [-9.51, 2.78, 25.82], [-9.48, 0.02, 26.87], [-7.21, 1.55, 27.7], [-11.91, 4.13, 6.61], [-9.53, 5.5, 7.26], [-11.91, 6.87, 8.35], [-9.53, 5.5, 10.24], [-11.91, 6.88, 11.24], [-11.91, 4.13, 12.21], [-11.91, 6.88, 14.16], [-11.91, 4.13, 15.13], [-9.53, 5.5, 16.1], [-11.91, 4.13, 18.05], [-9.53, 5.5, 19.02], [-11.91, 6.88, 19.99], [-9.53, 5.5, 21.94], [-11.91, 6.88, 22.91], [-11.91, 4.14, 23.9], [-11.89, 6.9, 25.88], [-11.78, 4.24, 26.88], [-9.21, 5.53, 28.06], [-4.76, -0.0, 6.61], [-2.38, 1.37, 7.26], [-4.76, 2.75, 8.35], [-2.38, 1.37, 10.24], [-4.76, 2.75, 11.24], [-4.76, 0.0, 12.21], [-4.76, 2.75, 14.16], [-4.76, 0.0, 15.13], [-2.38, 1.38, 16.1], [-4.76, 0.0, 18.05], [-2.38, 1.38, 19.02], [-4.76, 2.75, 19.99], [-2.38, 1.38, 21.94], [-4.76, 2.75, 22.91], [-4.79, -0.01, 23.91], [-4.71, 2.68, 25.94], [-4.81, -0.24, 26.91], [-2.41, 1.15, 27.68], [-7.14, 4.13, 6.61], [-4.76, 5.5, 7.26], [-7.14, 6.87, 8.35], [-4.76, 5.5, 10.24], [-7.15, 6.88, 11.24], [-7.15, 4.13, 12.21], [-7.15, 6.88, 14.16], [-7.15, 4.13, 15.13], [-4.76, 5.5, 16.1], [-7.15, 4.13, 18.05], [-4.76, 5.5, 19.02], [-7.15, 6.88, 19.99], [-4.76, 5.5, 21.94], [-7.15, 6.88, 22.91], [-7.13, 4.13, 23.81], [-7.16, 6.89, 25.76], [-7.11, 4.13, 26.66], [-5.01, 5.61, 27.69], [-9.53, 8.25, 6.61], [-7.15, 9.63, 7.26], [-7.14, -1.38, 8.35], [-7.14, 9.63, 10.24], [-7.15, -1.38, 11.24], [-9.53, 8.25, 12.21], [-7.15, -1.38, 14.16], [-9.53, 8.25, 15.13], [-7.15, 9.63, 16.1], [-9.53, 8.25, 18.05], [-7.15, 9.63, 19.02], [-7.15, -1.38, 19.99], [-7.15, 9.63, 21.94], [-7.15, -1.38, 22.91], [-9.52, 8.24, 23.88], [-7.17, -1.47, 25.91], [-9.5, 8.16, 26.77], [-7.11, 9.16, 28.08], [-14.29, 8.25, 6.61], [-9.53, -2.75, 7.26], [-11.91, -1.38, 8.35], [-9.53, -2.75, 10.24], [-11.91, -1.38, 11.24], [0.0, 0.0, 12.21], [-11.91, -1.38, 14.16], [0.0, 0.0, 15.13], [-9.53, -2.75, 16.1], [0.0, 0.0, 18.05], [-9.53, -2.75, 19.02], [-11.91, -1.38, 19.99], [-9.53, -2.75, 21.94], [-11.91, -1.38, 22.91], [-0.02, -0.01, 23.85], [-11.84, -1.4, 25.88], [-0.01, -0.02, 26.78], [-9.51, -2.82, 27.77], [-2.38, 4.13, 6.61], [-11.91, 1.37, 7.26], [-2.38, 6.87, 8.35], [-11.91, 1.37, 10.24], [-2.38, 6.88, 11.24], [-2.38, 4.13, 12.21], [-2.38, 6.88, 14.16], [-2.38, 4.13, 15.13], [-11.91, 1.38, 16.1], [-2.38, 4.13, 18.05], [-11.91, 1.38, 19.02], [-2.38, 6.88, 19.99], [-11.91, 1.38, 21.94], [-2.38, 6.88, 22.91], [-2.39, 4.14, 23.9], [-2.31, 6.87, 25.95], [-2.23, 4.07, 27.05], [-11.68, 1.54, 27.77], [-4.76, 8.25, 6.61], [-2.38, 9.63, 7.26], [-4.76, 11.0, 8.35], [-2.38, 9.63, 10.24], [-4.76, 11.0, 11.24], [-4.76, 8.25, 12.21], [-4.76, 11.0, 14.16], [-4.76, 8.25, 15.13], [-2.38, 9.63, 16.1], [-4.76, 8.25, 18.05], [-2.38, 9.63, 19.02], [-4.76, 11.0, 19.99], [-2.38, 9.63, 21.94], [-4.76, 11.0, 22.91], [-4.76, 8.23, 23.85], [-4.77, 10.95, 25.82], [-4.74, 8.22, 26.76], [-2.46, 9.65, 27.7], [-9.56, 3.68, 41.39], [-6.24, 1.76, 40.9], [-10.12, 6.2, 40.33], [-7.07, 4.43, 40.15], [-4.67, 3.05, 39.48], [-9.73, 3.77, 39.08], [-7.81, 2.66, 38.18], [-11.06, 6.75, 37.74], [-8.71, 5.38, 37.09], [-5.59, 3.58, 36.83], [-11.32, 4.69, 36.17], [-8.36, 2.98, 35.82], [-6.44, 1.88, 34.89], [-9.68, 5.95, 34.53], [-7.31, 4.58, 33.83], [-12.3, 5.25, 33.59], [-9.93, 3.87, 32.91], [-6.97, 2.19, 32.51], [-11.26, 6.85, 31.6], [-8.27, 5.11, 31.14], [-5.86, 3.73, 30.49], [-10.95, 4.43, 30.34], [-8.61, 3.06, 29.7], [-5.08, 1.27, 29.23], [-7.66, 6.98, 41.39], [-4.33, 5.06, 40.9], [-8.22, 9.5, 40.33], [-5.17, 7.74, 40.15], [-2.77, 6.35, 39.48], [-7.83, 7.07, 39.08], [-5.91, 5.96, 38.18], [-9.16, 10.05, 37.74], [-6.8, 8.69, 37.09], [-3.68, 6.88, 36.83], [-9.42, 7.99, 36.17], [-6.46, 6.28, 35.82], [-4.54, 5.18, 34.89], [-7.77, 9.25, 34.53], [-5.41, 7.88, 33.84], [-10.39, 8.55, 33.6], [-8.03, 7.2, 32.91], [-5.09, 5.49, 32.51], [-6.95, -2.21, 31.61], [-6.34, 8.44, 31.15], [-3.94, 7.04, 30.52], [-9.03, 7.77, 30.36], [-6.71, 6.45, 29.73], [-3.42, 4.51, 29.39], [-11.47, 0.38, 41.39], [-8.14, -1.54, 40.9], [-12.03, 2.9, 40.33], [-8.98, 1.13, 40.15], [-6.58, -0.25, 39.48], [-11.64, 0.47, 39.08], [-9.72, -0.64, 38.18], [-12.97, 3.44, 37.74], [-10.62, 2.08, 37.09], [-7.5, 0.28, 36.83], [-1.32, 5.52, 36.17], [-10.27, -0.32, 35.82], [-8.35, -1.43, 34.89], [-11.58, 2.64, 34.53], [-9.21, 1.28, 33.84], [-2.29, 6.09, 33.61], [-11.81, 0.56, 32.95], [-8.85, -1.11, 32.57], [-13.17, 3.53, 31.6], [-10.17, 1.79, 31.16], [-7.75, 0.43, 30.58], [-12.86, 1.08, 30.46], [-10.45, -0.28, 29.67], [-7.24, -2.05, 29.26], [-5.75, 10.28, 41.39], [-2.43, 8.36, 40.9], [-3.93, 0.42, 40.33], [-3.26, 11.04, 40.15], [-12.77, 5.53, 39.48], [-5.92, 10.38, 39.08], [-4.0, 9.27, 38.18], [-4.87, 0.97, 37.74], [-2.52, -0.39, 37.09], [-13.69, 6.06, 36.83], [-5.13, -1.09, 36.17], [-4.55, 9.59, 35.82], [-2.63, 8.48, 34.89], [-3.49, 0.17, 34.53], [-3.49, 11.17, 33.86], [-6.1, -0.51, 33.59], [-6.1, 10.5, 32.91], [-3.17, 8.76, 32.53], [-5.06, 1.1, 31.62], [-2.04, -0.64, 31.19], [-2.04, 10.33, 30.64], [-4.7, -1.26, 30.36], [-4.7, 9.75, 29.68], [-13.36, 3.54, 29.22], [-1.46, 1.2, 41.39], [-12.43, 7.53, 40.9], [-2.02, 3.72, 40.33], [-10.88, -2.17, 40.15], [-10.87, 8.83, 39.48], [-1.63, 1.3, 39.08], [-11.62, -3.94, 38.18], [-2.97, 4.27, 37.74], [-0.61, 2.91, 37.09], [-9.4, -3.02, 36.83], [-3.22, 2.22, 36.17], [-0.26, 0.51, 35.82], [-12.64, 7.65, 34.89], [-1.58, 3.47, 34.53], [-11.11, -2.03, 33.88], [-4.2, 2.77, 33.62], [-1.8, 1.4, 32.98], [-13.16, 7.93, 32.58], [-3.16, 4.39, 31.72], [-12.04, -1.5, 31.21], [-9.64, -2.88, 30.71], [-2.77, 2.04, 30.52], [-0.43, 0.64, 29.69], [-11.61, 7.05, 29.27]], "largest_force_eV_per_A": 0.049}, "notes_on_the_results": {"warnings": ["r²SCAN all but closes Mg₂Sn's gap, so its edges are less sure.", "A negative barrier's size isn't reliable, since the edges were corrected after the charge had settled, and the k-mesh misses the band's extremum. It means that there is little or no barrier, and that the other is about the gap."]}, "run_times": ["structure search with the learned potential PET-MAD and D3 (264 atoms): 324 s on 16 vCPUs (AMD EPYC).", "r²SCAN+rVV10 potentials and edges of a bulk crystal in our DFT code (3 atoms): 4 s on 16 vCPUs (AMD EPYC).", "HSE06 band edges of a bulk crystal in our DFT code (3 atoms): 6 s on 16 vCPUs (AMD EPYC).", "r²SCAN+rVV10 relaxation of a slab in our DFT code, 3 runs (120 to 264 atoms): 124 to 1,123 s each on 16 vCPUs (Intel Xeon).", "r²SCAN+rVV10 single point of a slab in our DFT code (264 atoms): 799 s on 60 vCPUs (Intel Xeon).", "r²SCAN+rVV10 single point of a slab in our DFT code, 2 runs (120 to 144 atoms): 129 to 412 s each on 16 vCPUs (Intel Xeon)."]}